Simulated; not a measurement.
{"material": "P6₃/mmc Pt₂Si₃(10-10) on Pm-3m PbTiO₃(100)", "family": "metals on semiconductors and insulators", "design": {"substrate": "PbTiO3 Pm-3m", "film": "Pt2Si3", "fit": 1}, "method": "One abrupt interface between two stoichiometric slabs in vacuum, at 0 K, with the film strained to the substrate. Indices are on the axes of each space group's standard setting. Each crystal was relaxed beforehand in r²SCAN+rVV10 in VASP. The learned potential PET-MAD ranked its faces and endings, and with D3 chose the arrangement, and but for magnetic metals and some other magnets set the film's thinning and inner displacements and each slab's far face, which DFT holds as they are. r²SCAN+rVV10 in our DFT code (PAW, 480 eV, dipole correction) relaxed up to 6 Å on each side of the interface, and the same atoms of each slab alone, for up to three pairs of endings. The values are those of the pair with the highest work of separation less the cost of its two cuts, which is the potential's less what the bare slabs gain in DFT. Band edges are those of the unstrained bulk crystals in HSE06, plus any spin–orbit shift from r²SCAN in VASP, lined up by the atoms' potentials in each slab's middle, and followed to the interface along any field there.", "check_against_measurements": {"summary": "The barriers were compared with published measurements on 249 pairs, whatever face was measured and with a pair's two barriers related by its measured gap, and were 0.45 eV off for electrons and 0.53 for holes (root mean square), with the largest misses on wide gaps. Their differences between two substrates under one metal beat predicting none, though for electrons only narrowly without the gaps of over 5 eV, but those between two metals on one substrate didn't: they were 0.44 eV off against 0.38, though 70% of those measured at 0.2 eV or more had the right sign. The works were compared with those of 62 pairs, mostly from liquid drops on ceramics or glass and then raised by 28% (the median by which the solid metals' calculated surface energies exceed their liquids' measured surface tensions), and were 0.76 J/m² too high on average, most of all on nitrides, SiC and diamond, and their differences were worse than predicting none (1.04 against 0.54 J/m²). The dipole is unchecked. Where two metals' barriers were calculated to differ by 0.65 eV or more, the measured difference was typically a third of that, so a ranking of metals is the calculation's, and may not hold in real contacts. The 25 electron barriers that were calculated at 0.6 eV or less, with 1.5 eV or more for holes, were 0.5 eV too low on average. About a fifth of the library was added after this comparison: most of its magnets, ordered alloys and semimetals, every crystal of over 24 atoms, and those with Pr, Nd or a noble gas. Eleven electron barriers with those metals, seven of them Cr's, were then 0.77 eV off, or 0.43 without Cr on BN, which was 2.2 eV too low. Three more were stopped unfinished.", "properties": {"electron barrier": {"bar": "missed, with an error in a change of substrate of 0.63 eV, against a bar of 0.40 and 1.31 for predicting no change", "least_change_taken_as_resolved": "0.65 eV"}, "hole barrier": {"bar": "missed, with an error in a change of substrate of 0.80 eV, against a bar of 0.40 and 1.71 for predicting no change", "least_change_taken_as_resolved": "0.8 eV"}}, "failed": {"a barrier's change between two metals on one substrate": "an error of 0.44 eV, against a bar of 0.40 and 0.38 for predicting no change", "work of separation": "an error in a change of 1.04 J/m², against a bar of 0.45 and 0.54 for predicting no change"}}, "known_limit": "Against measurements of liquid metals on crystals with a gap, this method's works of separation did worse than predicting no change. They are those of ideal, clean faces, and can be many times the measured ones, above all on diamond, SiC and nitrides.", "warnings": ["Nothing tests how far the two crystals would react in time, or whether this interface could be grown. Other faces, endings or oxygen contents can give very different values."], "substrate": {"formula": "PbTiO3", "space_group": "Pm-3m", "lattice_lengths_A": [3.93, 3.93, 3.93], "face": "(100)", "cells_in_the_ending": 1, "outer_planes_before_relaxing": "PbO, TiO₂ at 2.0 Å", "on_the_relaxed_bare_face": "each element's outermost atom lies at a depth of 0.0 Å for O, 0.0 Å for Pb and 1.9 Å for Ti", "hse06_gap_eV": 2.71, "r2scan_rvv10_gap_without_spin_orbit_coupling_eV": 1.91, "spin_orbit_coupling_included": true, "bare_ionisation_energy_eV": 5.2, "bare_electron_affinity_eV": 2.5}, "film": {"formula": "Pt2Si3", "space_group": "P6_3/mmc", "lattice_lengths_A": [3.903, 3.903, 12.003], "face": "(10-10)", "cells_in_the_ending": 1, "outer_planes_before_relaxing": "Si, Pt₂Si₂ at 1.1 Å, Pt₂Si₂ at 2.3 Å (the cut goes through a plane of Si₂, and leaves it partly filled, with Si)", "on_the_relaxed_bare_face": "each element's outermost atom lies at a depth of 0.0 Å for Si and 0.8 Å for Pt", "note": "The lattice lengths are the unstrained crystal's, and the bare levels the strained film's.", "bare_work_function_eV": 4.96}, "fit": "1 cell of Pt₂Si₃(10-10) on 3 of PbTiO₃(100), with [1-210] along [010], in 46.3 Å² and 115 atoms; the film is strained by +0.7% and −1.8% in the plane and +0.6% along its normal", "values": {"electron_barrier_eV": 1.02, "hole_barrier_eV": 1.69, "work_of_separation_J_per_m2": 1.37, "shortest_distance_across_A": 1.62, "interface_dipole_eV": 1.45}, "standard_errors": {}, "definitions": {"electron_barrier_eV": "The substrate's conduction edge less the Fermi level.", "hole_barrier_eV": "The Fermi level less the substrate's valence edge.", "work_of_separation_J_per_m2": "The energy to part the interface into two relaxed slabs, with the film still strained.", "shortest_distance_across_A": "The shortest distance between an atom of the substrate and one of the film.", "interface_dipole_eV": "How far joining raises the film's levels against the substrate's, from where a common vacuum level puts them."}, "search": ["the learned potential PET-MAD, with D3's dispersion, relaxed 32 placings of 2 pairs of endings, and has a work of separation of 1.27 J/m² for this one", "PbTiO₃ ends, before relaxing and in one cell of its face, in PbO, TiO₂ at 2.0 Å", "Pt₂Si₃ ends, before relaxing and in one cell of its face, in Si, Pt₂Si₂ at 1.1 Å, Pt₂Si₂ at 2.3 Å (the cut goes through a plane of Si₂, and leaves it partly filled, with Si)"], "other_endings": ["in the same DFT with PbTiO₃ ending in TiO₂, PbO at 2.0 Å, which ranks 0.16 J/m² behind: electron barrier 0.58 eV, hole barrier 2.13 eV, dipole +0.68 eV and work of separation 1.21 J/m², with a bare ionisation energy of 6.41 eV for PbTiO₃ and Si–O nearest across (its joined cell's furthest atom, of Si, moved 0.51 Å)"], "bonding": "shortest distance across 1.62 Å (Si–O, the film's atom first); contacts within 1.17 times their covalent radii and 0.7 Å of both atoms' shortest: Si–O 2.2 per nm² at 1.62 Å, Si–Pb 2.2 per nm² at 2.90 Å, Pt–Pb 4.3 per nm² at 3.19–3.28 Å", "structure": {"cell_A": [[3.93, 0.0, 0.0], [0.0, 11.789, 0.0], [0.0, 0.0, 46.08]], "symbols": "Ti O O Pb O Ti O O Pb O Ti O O Pb O Ti O O Pb O Ti O O Pb O Ti O O Pb O Ti O O Pb O Ti O O Pb O Ti O O Pb O Ti O O Pb O Ti O O Pb O Ti O O Pb O Ti O O Pb O Ti O O Pb O Ti O O Pb O Si Pt Pt Si Si Pt Pt Si Si Si Si Pt Pt Si Si Pt Pt Si Si Si Si Pt Pt Si Si Pt Pt Si Si Si Si Pt Pt Si Si Pt Pt Si Si Si", "substrate_atoms": 75, "positions_from_the_learned_potential_A": [[1.89, 1.89, 6.92], [0.06, 2.02, 6.78], [2.03, 0.05, 6.78], [3.81, 11.69, 8.62], [2.02, 2.01, 8.75], [1.89, 1.9, 10.77], [0.04, 2.01, 10.75], [2.02, 0.04, 10.75], [0.0, 0.0, 12.69], [1.96, 1.96, 12.69], [1.96, 1.96, 14.65], [0.0, 1.96, 14.65], [1.96, 0.0, 14.65], [0.0, 0.0, 16.62], [1.96, 1.96, 16.62], [1.96, 1.96, 18.58], [0.0, 1.96, 18.58], [1.96, 0.0, 18.58], [0.04, 0.24, 20.54], [1.94, 1.86, 20.51], [2.0, 2.13, 22.6], [3.92, 1.91, 22.43], [1.94, 11.72, 22.57], [0.05, 0.37, 24.38], [1.95, 1.92, 24.39], [1.89, 5.82, 6.92], [0.06, 5.95, 6.78], [2.03, 3.98, 6.78], [3.81, 3.83, 8.62], [2.02, 5.94, 8.75], [1.89, 5.83, 10.77], [0.04, 5.94, 10.75], [2.02, 3.96, 10.75], [0.0, 3.93, 12.69], [1.96, 5.89, 12.69], [1.96, 5.89, 14.65], [0.0, 5.89, 14.65], [1.96, 3.93, 14.65], [0.0, 3.93, 16.62], [1.96, 5.89, 16.62], [1.96, 5.89, 18.58], [0.0, 5.89, 18.58], [1.96, 3.93, 18.58], [0.11, 4.03, 20.63], [1.92, 6.0, 20.53], [2.04, 5.88, 22.7], [3.92, 5.91, 22.52], [1.95, 3.94, 22.32], [0.04, 4.38, 25.33], [1.97, 5.6, 24.51], [1.89, 9.75, 6.92], [0.06, 9.88, 6.78], [2.03, 7.91, 6.78], [3.81, 7.76, 8.62], [2.02, 9.87, 8.75], [1.89, 9.76, 10.77], [0.04, 9.87, 10.75], [2.02, 7.89, 10.75], [0.0, 7.86, 12.69], [1.96, 9.82, 12.69], [1.96, 9.82, 14.65], [0.0, 9.82, 14.65], [1.96, 7.86, 14.65], [0.0, 7.86, 16.62], [1.96, 9.82, 16.62], [1.96, 9.82, 18.58], [0.0, 9.82, 18.58], [1.96, 7.86, 18.58], [0.11, 7.71, 20.52], [1.95, 9.75, 20.61], [1.99, 9.9, 22.41], [3.92, 9.75, 22.72], [1.94, 7.85, 22.78], [0.05, 8.03, 24.32], [1.93, 9.79, 24.85], [1.94, 4.18, 39.3], [3.9, 2.84, 38.58], [3.9, 5.53, 38.6], [3.9, 7.9, 38.53], [3.9, 0.47, 38.54], [1.94, 11.42, 37.47], [1.94, 8.73, 37.46], [1.93, 6.35, 37.48], [1.94, 2.02, 37.47], [3.9, 4.17, 36.31], [3.9, 10.08, 36.42], [1.94, 2.83, 35.21], [1.94, 5.51, 35.23], [1.94, 7.91, 35.22], [1.94, 0.43, 35.22], [3.9, 11.4, 34.11], [3.91, 8.72, 34.1], [3.9, 6.33, 34.11], [3.9, 2.01, 34.1], [1.94, 4.17, 32.97], [1.94, 10.06, 32.97], [3.91, 2.83, 31.82], [3.89, 5.5, 31.87], [3.9, 7.91, 31.84], [3.91, 0.43, 31.85], [1.95, 11.39, 30.72], [1.94, 8.73, 30.71], [1.93, 6.35, 30.8], [1.95, 1.99, 30.71], [3.91, 4.08, 29.54], [3.91, 10.1, 29.64], [1.94, 2.78, 28.47], [1.94, 5.44, 28.62], [1.94, 7.8, 28.48], [1.94, 0.41, 28.44], [3.9, 11.34, 27.39], [3.91, 8.67, 27.5], [3.91, 6.27, 27.47], [3.9, 1.94, 27.39], [1.95, 9.98, 26.47]], "relaxed_positions_A": [[1.89, 1.89, 6.92], [0.06, 2.02, 6.78], [2.03, 0.05, 6.78], [3.81, 11.69, 8.62], [2.02, 2.01, 8.75], [1.89, 1.9, 10.77], [0.04, 2.01, 10.75], [2.02, 0.04, 10.75], [0.0, 0.0, 12.69], [1.96, 1.96, 12.69], [1.96, 1.96, 14.65], [0.0, 1.96, 14.65], [1.96, 0.0, 14.65], [0.0, 0.0, 16.62], [1.96, 1.96, 16.62], [1.96, 1.96, 18.58], [0.0, 1.96, 18.58], [1.96, 0.0, 18.58], [-0.0, 0.22, 20.54], [1.97, 1.88, 20.5], [1.96, 2.1, 22.6], [3.93, 1.93, 22.41], [1.96, 11.73, 22.51], [-0.0, 0.33, 24.39], [1.96, 1.88, 24.39], [1.89, 5.82, 6.92], [0.06, 5.95, 6.78], [2.03, 3.98, 6.78], [3.81, 3.83, 8.62], [2.02, 5.94, 8.75], [1.89, 5.83, 10.77], [0.04, 5.94, 10.75], [2.02, 3.96, 10.75], [0.0, 3.93, 12.69], [1.96, 5.89, 12.69], [1.96, 5.89, 14.65], [0.0, 5.89, 14.65], [1.96, 3.93, 14.65], [0.0, 3.93, 16.62], [1.96, 5.89, 16.62], [1.96, 5.89, 18.58], [0.0, 5.89, 18.58], [1.96, 3.93, 18.58], [-0.0, 3.95, 20.59], [1.97, 6.0, 20.54], [1.96, 5.84, 22.64], [3.93, 5.94, 22.55], [1.96, 3.94, 22.32], [0.0, 4.4, 25.22], [1.96, 5.6, 24.49], [1.89, 9.75, 6.92], [0.06, 9.88, 6.78], [2.03, 7.91, 6.78], [3.81, 7.76, 8.62], [2.02, 9.87, 8.75], [1.89, 9.76, 10.77], [0.04, 9.87, 10.75], [2.02, 7.89, 10.75], [0.0, 7.86, 12.69], [1.96, 9.82, 12.69], [1.96, 9.82, 14.65], [0.0, 9.82, 14.65], [1.96, 7.86, 14.65], [0.0, 7.86, 16.62], [1.96, 9.82, 16.62], [1.96, 9.82, 18.58], [0.0, 9.82, 18.58], [1.96, 7.86, 18.58], [-0.01, 7.72, 20.5], [1.97, 9.74, 20.61], [1.96, 9.9, 22.42], [3.93, 9.76, 22.71], [1.96, 7.86, 22.79], [-0.0, 7.97, 24.26], [1.96, 9.89, 24.83], [1.95, 4.17, 39.34], [3.91, 2.83, 38.61], [3.91, 5.52, 38.63], [3.91, 7.89, 38.57], [3.91, 0.46, 38.57], [1.95, 11.41, 37.5], [1.95, 8.72, 37.5], [1.95, 6.34, 37.52], [1.95, 2.0, 37.51], [3.92, 4.16, 36.35], [3.91, 10.06, 36.46], [1.95, 2.82, 35.25], [1.95, 5.5, 35.27], [1.95, 7.9, 35.26], [1.95, 0.42, 35.26], [3.91, 11.39, 34.14], [3.92, 8.71, 34.14], [3.91, 6.32, 34.14], [3.91, 1.99, 34.14], [1.95, 4.16, 33.01], [1.95, 10.05, 33.01], [3.93, 2.84, 31.84], [3.9, 5.5, 31.9], [3.9, 7.89, 31.87], [3.93, 0.46, 31.9], [1.97, 11.38, 30.83], [1.93, 8.73, 30.71], [1.93, 6.34, 30.8], [1.97, 1.97, 30.74], [3.92, 4.07, 29.51], [3.91, 10.07, 29.65], [1.96, 2.78, 28.49], [1.96, 5.41, 28.63], [1.96, 7.76, 28.48], [1.96, 0.41, 28.52], [3.92, 11.31, 27.47], [3.92, 8.64, 27.47], [3.92, 6.25, 27.45], [3.92, 1.9, 27.39], [1.96, 9.99, 26.45]], "largest_force_eV_per_A": 0.039}, "run_times": ["structure search with the learned potential PET-MAD and D3 (115 atoms): 343 s on 16 vCPUs (AMD EPYC).", "r²SCAN+rVV10 potentials and edges of a bulk crystal in our DFT code (5 atoms): 7 s on 16 vCPUs (AMD EPYC).", "HSE06 band edges of a bulk crystal in our DFT code (5 atoms): 5 s on 16 vCPUs (AMD EPYC).", "r²SCAN+rVV10 relaxation of a slab in our DFT code, 5 runs (40 to 115 atoms): 53 to 455 s each on 16 vCPUs (AMD EPYC).", "r²SCAN+rVV10 single point of a slab in our DFT code, 5 runs (40 to 115 atoms): 36 to 393 s each on 16 vCPUs (AMD EPYC, Intel Xeon)."]}